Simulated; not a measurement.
{"title": "Ordered monolayers of R–OH (R = octadecyl) on bare GaN(10-10)", "method": "Plane-wave PAW DFT in VASP 6.6.1, at 0 K with no vibrations. rev-vdW-DF2 relaxed the structures, and r²SCAN+rVV10, optB88-vdW and BEEF-vdW are single points on those. The three vdW-DFs use VASP's recommended PAW datasets at 500 eV, and r²SCAN+rVV10 harder ones at 600 eV. The single points have real-space projectors, a dipole correction and on a metal a finer mesh of k-points than the relaxations. Smearing is Gaussian, of 0.15 eV on a metal and otherwise 0.03, and energies are extrapolated to none. At each density, rigid molecules with extended chains were packed from random starts, the learned potential PET-MAD-S with D3 relaxed and varied the best of those, and DFT relaxed the lowest few. The free molecule is the lowest of up to four conformers, with its chain extended. A second search on the potential began from the lowest arrangements of the heads and their protons that it had found with ethyl tails.", "known_errors": "This kind of calculation missed our marks against measured monolayers, each of which was compared at its measured density, or else at the one with the lowest energy per molecule. For 33 layers the change of work function was off by 0.5 to 0.6 eV (69 to 87%, by the functional), mostly too negative, which is about as poor as guessing one value. Only 8 of those were measured from a clean face, and there rev-vdW-DF2 was off by 0.4 eV (56%). The tilts of 22 were off by 23° (109%), mostly too large. The thicknesses of 13 were off by 18%, and the densities of 18 by 19%, both mostly too small. The energies are unchecked. A second, harder search of 55 random layers found a packing over 0.1 eV lower for 3 of them, by up to 0.3 eV (16%). It moved their changes of work function, which depend strongly on the packing, by about 0.14 eV (12%) on average, and by up to 1.6 eV. Finer k-points moved 16 layers' energies by at most 0.02 eV (0.3% on average). The layer is a perfect crystal with at most three molecules in its cell, on a flat face. So small a cell can space the heads unevenly, which overstates a layer's crowding. A real layer has disordered chains, domains and pinholes, and may rebuild the face, as thiolates do on Cu, Ag and Au by binding adatoms. The search started from the stated form of the head, with acidic protons free to move, so another form may be lower. No barrier to forming the layer, or to its falling apart, was calculated. The energies leave out the entropy that a gas loses on binding, and any solvent, so they don't by themselves say which density forms. ", "face": {"name": "bare GaN(10-10)", "made": "The slab was cut from the bulk crystal, with 4 bilayers and a bare, relaxed back. The lowest 2 are held. It keeps the lattice constants of r²SCAN+rVV10, and was relaxed again in each layer's own cell."}, "molecule": {"formula": "C₁₈H₃₈O", "smiles": "OCCCCCCCCCCCCCCCCCC", "R": "octadecyl"}, "equation": "R–OH → RO* + H*", "notation": "* marks what is on the face, and a negative energy is downhill from the clean face and the gas. The H* is on one of the face's anions. A tilt is from the face's normal, and the thickness runs from the clean face's highest atom to each molecule's highest, both other than H, and is averaged over the cell's molecules. The change of work function is that of the vacuum level over the face, against that under the slab. It leaves out band bending.", "layers": [{"molecules_per_nm²": 4.06, "area_per_molecule_Å²": 24.7, "molecules_in_the_cell": 2, "k_points": "2×3", "energy_of_the_equation_per_molecule_eV": {"rev-vdW-DF2": -3.9, "r²SCAN+rVV10": -4.12, "optB88-vdW": -4.61, "BEEF-vdW": -3.4}, "energy_per_area_in_rev-vdW-DF2_eV_per_nm²": -15.8, "change_of_work_function_eV": {"rev-vdW-DF2": -0.36, "r²SCAN+rVV10": -0.28, "optB88-vdW": -0.35, "BEEF-vdW": -0.22}, "tilt_of_each_tail_degrees": [46, 46], "thickness_Å": 17.6, "gauche_bonds_within_the_cell's_tails": 0, "each_molecule's_bonds_to_the_face_Å": ["O–Ga 1.84", "O–Ga 1.85"], "packings_relaxed_with_the_potential": 475, "DFT's_other_packings_above_it_eV_per_molecule": [0.07, 0.15]}, {"molecules_per_nm²": 3.04, "area_per_molecule_Å²": 32.9, "molecules_in_the_cell": 1, "k_points": "3×3", "energy_of_the_equation_per_molecule_eV": {"rev-vdW-DF2": -3.83, "r²SCAN+rVV10": -4.05, "optB88-vdW": -4.53, "BEEF-vdW": -3.29}, "energy_per_area_in_rev-vdW-DF2_eV_per_nm²": -11.7, "change_of_work_function_eV": {"rev-vdW-DF2": -0.18, "r²SCAN+rVV10": -0.12, "optB88-vdW": -0.17, "BEEF-vdW": -0.07}, "tilt_of_each_tail_degrees": [59], "thickness_Å": 13.5, "gauche_bonds_within_the_cell's_tails": 0, "each_molecule's_bonds_to_the_face_Å": ["O–Ga 1.85"], "packings_relaxed_with_the_potential": 237, "DFT's_other_packings_above_it_eV_per_molecule": [0.08, 0.09]}, {"molecules_per_nm²": 2.43, "area_per_molecule_Å²": 41.1, "molecules_in_the_cell": 2, "k_points": "1×3", "energy_of_the_equation_per_molecule_eV": {"rev-vdW-DF2": -3.75, "r²SCAN+rVV10": -4.0, "optB88-vdW": -4.43, "BEEF-vdW": -3.23}, "energy_per_area_in_rev-vdW-DF2_eV_per_nm²": -9.1, "change_of_work_function_eV": {"rev-vdW-DF2": -0.27, "r²SCAN+rVV10": -0.21, "optB88-vdW": -0.26, "BEEF-vdW": -0.17}, "tilt_of_each_tail_degrees": [66, 65], "thickness_Å": 11.1, "gauche_bonds_within_the_cell's_tails": 0, "each_molecule's_bonds_to_the_face_Å": ["O–Ga 1.83", "O–Ga 1.83"], "packings_relaxed_with_the_potential": 480, "DFT's_other_packings_above_it_eV_per_molecule": [0.05, 0.17, 0.2]}], "between_the_densities": {"molecules_per_nm²_with_the_lowest_energy_per_molecule": {"rev-vdW-DF2": 4.06, "r²SCAN+rVV10": 4.06, "optB88-vdW": 4.06, "BEEF-vdW": 4.06}, "one_density_is_within_0.05_eV_of_the_lowest_in_every_method": true, "energy_of_each_added_molecule_eV": {"from 2.43 to 3.04 per nm²": {"rev-vdW-DF2": -4.2, "r²SCAN+rVV10": -4.2, "optB88-vdW": -4.9, "BEEF-vdW": -3.5}, "from 3.04 to 4.06 per nm²": {"rev-vdW-DF2": -4.1, "r²SCAN+rVV10": -4.3, "optB88-vdW": -4.9, "BEEF-vdW": -3.7}}, "note": "An added molecule's energy is a small difference between two layers, which magnifies their errors several times."}, "structure_of_one_layer": {"molecules_per_nm²": 4.06, "cell_Å": [[8.376, 4.547, 0.0], [-2.469, 4.547, 0.0], [0.0, 0.0, 54.0]], "atoms_Å": ["Ga 4.11 2.42 1.25 held", "N 3.26 3.99 1.00 held", "Ga 4.36 5.29 1.80 held", "N 3.43 7.00 1.88 held", "Ga 5.57 3.05 3.78 held", "N 4.65 4.75 3.73 held", "Ga 5.75 6.06 4.62 held", "N 4.81 7.78 4.65 held", "Ga 4.51 8.34 6.52", "N 6.04 5.51 6.49", "Ga -1.23 2.29 7.39", "N -2.16 4.00 7.43", "Ga -2.51 4.53 9.32", "N -0.92 1.71 9.25", "Ga 0.14 3.00 10.26", "N -0.76 4.73 10.19", "Ga 6.90 3.93 1.25 held", "N 6.05 5.51 1.00 held", "Ga -1.23 2.26 1.80 held", "N -2.16 3.97 1.88 held", "Ga -0.01 0.02 3.78 held", "N -0.94 1.72 3.73 held", "Ga 0.16 3.03 4.62 held", "N -0.77 4.75 4.65 held", "Ga -1.07 5.31 6.51", "N 0.48 2.49 6.49", "Ga 1.55 3.79 7.46", "N 0.62 5.51 7.45", "Ga 0.31 6.08 9.30", "N 1.85 3.23 9.33", "Ga 2.97 4.54 10.24", "N 2.04 6.24 10.19", "Ga 1.32 0.90 1.25 held", "N 0.46 2.48 1.00 held", "Ga 1.56 3.78 1.80 held", "N 0.64 5.49 1.88 held", "Ga 2.78 1.54 3.78 held", "N 1.86 3.24 3.73 held", "Ga 2.95 4.55 4.62 held", "N 2.02 6.26 4.65 held", "Ga 1.71 6.83 6.51", "N 3.24 3.99 6.50", "Ga 4.34 5.31 7.40", "N 3.41 7.02 7.43", "Ga 3.15 7.60 9.31", "N 4.65 4.74 9.27", "Ga 5.70 6.18 9.97", "N 4.82 7.77 10.20", "O 0.12 2.14 11.88", "C 0.67 2.64 13.10", "C 1.71 1.66 13.63", "C 2.36 2.14 14.93", "C 3.43 1.17 15.45", "C 4.17 1.70 16.68", "C 5.24 0.75 17.20", "C 5.97 1.28 18.43", "C 7.03 0.33 18.98", "C 7.75 0.87 20.21", "C 8.81 -0.08 20.77", "C 9.52 0.46 22.00", "C 10.58 -0.49 22.56", "C 11.29 0.06 23.80", "C 12.34 -0.89 24.37", "C 13.04 -0.33 25.61", "C 14.09 -1.28 26.19", "C 14.80 -0.72 27.42", "C 15.85 -1.67 28.00", "H -0.15 2.76 13.84", "H 1.14 3.63 12.96", "H 1.24 0.67 13.77", "H 2.50 1.55 12.86", "H 1.59 2.29 15.71", "H 2.82 3.13 14.76", "H 2.96 0.20 15.69", "H 4.16 0.96 14.64", "H 3.44 1.92 17.48", "H 4.63 2.68 16.43", "H 4.77 -0.23 17.45", "H 5.97 0.54 16.40", "H 6.43 2.26 18.19", "H 5.23 1.50 19.23", "H 7.77 0.12 18.18", "H 6.56 -0.64 19.21", "H 7.00 1.09 21.00", "H 8.22 1.84 19.97", "H 8.34 -1.05 21.01", "H 9.55 -0.30 19.98", "H 8.77 0.68 22.79", "H 9.99 1.44 21.76", "H 10.11 -1.46 22.81", "H 11.33 -0.70 21.78", "H 11.76 1.03 23.55", "H 10.53 0.29 24.58", "H 13.09 -1.11 23.59", "H 11.86 -1.86 24.62", "H 13.52 0.64 25.36", "H 12.29 -0.10 26.39", "H 13.61 -2.24 26.45", "H 14.84 -1.52 25.41", "H 15.28 0.24 27.16", "H 14.05 -0.48 28.20", "H 15.38 -2.62 28.32", "H 16.36 -1.24 28.87", "H 16.61 -1.92 27.25", "O 3.46 3.90 11.91", "C 4.38 4.62 12.72", "C 5.44 3.70 13.30", "C 6.29 4.37 14.38", "C 7.34 3.43 14.98", "C 8.06 4.00 16.20", "C 9.10 3.05 16.79", "C 9.80 3.60 18.03", "C 10.86 2.65 18.61", "C 11.58 3.20 19.84", "C 12.64 2.25 20.39", "C 13.36 2.79 21.63", "C 14.42 1.84 22.18", "C 15.14 2.38 23.41", "C 16.20 1.43 23.97", "C 16.91 1.97 25.21", "C 17.96 1.02 25.77", "C 18.64 1.54 27.04", "C 19.69 0.57 27.60", "H 3.84 5.15 13.53", "H 4.89 5.44 12.14", "H 4.93 2.82 13.73", "H 6.10 3.34 12.48", "H 5.63 4.74 15.19", "H 6.79 5.26 13.96", "H 6.85 2.48 15.27", "H 8.08 3.16 14.20", "H 7.31 4.26 16.98", "H 8.55 4.96 15.93", "H 8.61 2.09 17.05", "H 9.85 2.80 16.02", "H 10.28 4.57 17.79", "H 9.05 3.82 18.82", "H 11.60 2.42 17.82", "H 10.38 1.68 18.86", "H 10.83 3.42 20.63", "H 12.04 4.17 19.59", "H 12.17 1.28 20.64", "H 13.38 2.03 19.60", "H 12.62 3.01 22.42", "H 13.83 3.76 21.38", "H 13.95 0.87 22.42", "H 15.16 1.62 21.39", "H 15.61 3.36 23.17", "H 14.39 2.60 24.20", "H 16.95 1.22 23.18", "H 15.73 0.46 24.20", "H 17.38 2.94 24.97", "H 16.16 2.19 25.99", "H 17.49 0.04 25.99", "H 18.73 0.81 25.00", "H 19.12 2.51 26.82", "H 17.87 1.74 27.81", "H 19.23 -0.39 27.88", "H 20.18 0.98 28.49", "H 20.47 0.36 26.85", "H -1.01 5.07 11.13", "H 1.85 6.63 11.13"]}, "run_times": ["rev-vdW-DF2 relaxation of a molecule in VASP, with the learned potential PET-MAD-S choosing the steps, 2 runs (57 atoms): 377 to 434 s each on 32 vCPUs (AMD EPYC).", "single points of a molecule in VASP, in rev-vdW-DF2, optB88-vdW, BEEF-vdW (57 atoms): 462 s on 32 vCPUs (AMD EPYC).", "single points of a molecule in VASP, in r²SCAN+rVV10 (57 atoms): 810 s on 32 vCPUs (AMD EPYC).", "search over packings with the learned potential PET-MAD-S and D3, 12 runs (66 to 194 atoms): 479 to 1,730 s each on 32 vCPUs (AMD EPYC, Intel Xeon).", "rev-vdW-DF2 relaxation in VASP, with the learned potential PET-MAD-S choosing the steps, 13 runs (80 to 194 atoms): 500 to 2,699 s each on 32 vCPUs (AMD EPYC, Intel Xeon).", "rev-vdW-DF2 relaxation in VASP, with the learned potential PET-MAD-S choosing the steps, 5 runs (32 to 48 atoms): 364 to 927 s each on 16 vCPUs (AMD EPYC).", "single points in VASP, in rev-vdW-DF2, optB88-vdW, BEEF-vdW, 4 runs (80 to 194 atoms): 559 to 4,007 s each on 32 vCPUs (AMD EPYC, Intel Xeon).", "single points in VASP, in r²SCAN+rVV10, 6 runs (32 to 194 atoms): 1,212 to 8,125 s each on 32 vCPUs (AMD EPYC, Intel Xeon).", "single points in VASP, in rev-vdW-DF2, with spin, 3 runs (89 to 194 atoms): 517 to 2,106 s each on 32 vCPUs (AMD EPYC).", "single points in VASP, in rev-vdW-DF2, optB88-vdW, BEEF-vdW, 2 runs (32 to 48 atoms): 1,112 to 1,169 s each on 16 vCPUs (AMD EPYC).", "search over packings with the learned potential PET-MAD-S and D3, 6 runs (41 to 89 atoms): 122 to 452 s each on 16 vCPUs (AMD EPYC)."]}